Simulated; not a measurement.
{"formula": "V3MoB4", "space_group": "Pmm2", "property": "orbital make-up of the electronic states", "method": {"name": "r²SCAN, with Löwdin's projections of the states", "program": "our DFT code", "known_error": "In our tests on 61 crystals, our DFT code and VASP agreed within 0.05 eV on a centre and 1 point on a share nine times in ten, but another choice of orbitals often changes a share by 10 to 60% of itself, and typically moves a centre by 0.1 eV, or by 0.3 for an early metal's d and 0.7 for a metal's p."}, "notes": ["Our DFT code projects the states on free atoms' orbitals, made orthogonal by Löwdin's method, and our own script averages over energy, so counts and shares are approximate.", "A shell's centre is the mean energy of the middle 80% of its filled states, over all its element's atoms, and its marks are the means around their 10% and 90% points. Its count includes its share of the bonds, so a formally empty shell has one too.", "Energies are from the Fermi level, and states are counted down to −17 eV. A shell may have gaps between its marks, so its centre is a mean and needn't be a level. Weight in a distant band can pull a mark far out, and the centre too.", "Densities of states are of both spins, and are converged to about 5%, except beside narrow peaks and in dips. Those at the Fermi level are averaged over about 0.1 eV, so beside a steep edge they take in its tail.", "The rest of the states lies in shells that aren't named, such as most elements' outer s, or in no orbital, as between the atoms. Most metals' empty p shells aren't projected on, so their neighbours' counts and shares take in part of that weight."], "values": {"filled_shells": {"V 3d": {"electrons_per_atom": 3.9, "centre_eV": -2.66, "lower_mark_eV": -6.1, "upper_mark_eV": -0.7}, "Mo 4d": {"electrons_per_atom": 5.2, "centre_eV": -3.72, "lower_mark_eV": -7.6, "upper_mark_eV": -1.1}, "B 2p": {"electrons_per_atom": 2.6, "centre_eV": -4.86, "lower_mark_eV": -9.2, "upper_mark_eV": -2.5}}, "states_at_the_fermi_level_per_eV_per_atom": 0.38, "mean_states_per_eV_per_atom_in_ranges_from_the_fermi_level": {"−1.5 to 0 eV": 0.32, "−0.3 to 0 eV": 0.36, "0 to 0.3 eV": 0.4, "0 to 1.5 eV": 0.55}, "shares_at_the_fermi_level_percent": {"V 3d": 73, "Mo 4d": 18, "B 2p": 7, "the rest": 2}, "states_at_the_fermi_level_per_eV_per_atom_of_its_element": {"V 3d": 0.74, "Mo 4d": 0.53, "B 2p": 0.055}}, "structure": {"cell": {"a": 2.993, "b": 3.07, "c": 8.113}, "sites": [["V", "1a", 0, 0, 0], ["V", "1b", 0, 0.5, 0.4912], ["V", "1c", 0.5, 0, 0.2877], ["Mo", "1d", 0.5, 0.5, 0.7905], ["B", "1a", 0, 0, 0.6964], ["B", "1b", 0, 0.5, 0.2067], ["B", "1c", 0.5, 0, 0.5712], ["B", "1d", 0.5, 0.5, 0.0833]], "relaxed_in": "r²SCAN", "starting_structure": "a guess, made by putting other elements into another crystal's structure, and relaxing or resizing it with learned potentials"}, "ground_state": {"method": "r²SCAN", "program": "our DFT code", "energy_above_hull_meV_per_atom": 0, "magnetic_order": "none"}, "notes_on_the_results": {"notes": ["Within 1.5 eV of the Fermi level the density of states, per eV and atom and averaged over about 0.1 eV, is highest (0.85) at the upper end of that range. Within 1.5 eV of the Fermi level it is lowest (0.18) at −0.55 eV."]}, "run_times": {"this_property": ["Our DFT code, r²SCAN single point with density of states (8 atoms, 720 k-points, 3,696-point k-mesh for the density of states): 25 s on 16 vCPUs (AMD EPYC)."]}}